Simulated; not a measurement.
{"property": "how strain changes a point defect's energies", "host": "rock-salt MgO", "formula": "MgO", "defect": "Al on a site of Mg paired with F on a site of O", "symbol": "Al_Mg–F_O", "method": "Plane-wave PAW DFT, in a supercell of 160 sites with one k-point away from Γ, Gaussian smearing of 0.01 eV and no symmetry, at 0 K and without vibrations, dispersion or spin–orbit coupling. Each charge starts from its own lowest site, structure and spin, which a search of many sites, rebonded shapes and random moves had found in r²SCAN and HSE06, without strain and with an older build. HSE06 relaxed the atoms to 0.005 eV/Å without strain, and to 0.01 at each strain of the series. DD-r²SCAN and r²SCAN each moved the atoms again, without strain. Each method has its own lattice and elastic constants, and its cutoff's middle is 510 eV in HSE06, 570 eV in DD-r²SCAN and 570 eV in r²SCAN. DD-r²SCAN is a dielectric-dependent global hybrid on r²SCAN, whose 33.3% of exact exchange is the inverse of r²SCAN's optical permittivity. G₀W₀ gives only the slope of the host's gap, on r²SCAN's orbitals and lattice and among 6×6×6 k-points. Each relaxed cell was searched for lower electronic states. A strained one starts from the unstrained structure and magnetic order, so another form may come lower under strain. Dipoles come from the stress less the perfect supercell's, averaged over the defect's own symmetry. Charged formation energies have Kumagai and Oba's correction, with r²SCAN's static permittivity and its slope in the strain. Their dipoles take the band edge's own slope, in place of the program's estimated offset.", "known_error": "Against measurements, and as a share of their mean size, HSE06 missed the volumes of 12 dopants in Si, Ge, GaAs and diamond by 20% on average, the pressure shifts of 16 levels in Si, Ge, GaAs and InP by 19%, and the traceless dipoles of 6 defects in Si and diamond by 26%, with every clear sign right. Most of those levels' shifts are largely the band's own. No other host was checked, and so no oxide or nitride.", "definitions": "Strain and stress are positive in tension. The conventional cell's a lies along x and its b in the plane of x and y, and tensors are listed as xx, yy, zz, yz, xz and xy. The elastic dipole is minus the formation energy's slope in the strain, with the atoms' chemical potentials fixed. The relaxation volume is that energy's slope in the pressure, where 1 Å³ is 6.24 meV/GPa. It's the crystal's change of volume at a fixed number of sites. An atom's listed neighbours are only its nearest, and may leave out bonds that are over about a tenth longer. A charged defect's values depend on where its electrons go, and have the Fermi level tied to the valence band's top unless they name the conduction band. Where a strain splits either edge, dipoles and slopes take its mean, while the series takes the highest valence state and the lowest conduction one. Under biaxial strain the crystal is a film on the named plane with a free face, and under uniaxial stress a bar along the named direction with free sides, both by linear elasticity. Slopes are for the printed orientation under each equivalent plane or direction. The series takes at each sign the one that lowers the energy most, as if the defect could turn. Each charge is oriented and turned by itself, so the difference of two charges' printed slopes needn't be a level's.", "notes": ["At the charge +2: In the search this pair lay above its separated parts at every Fermi level, so it isn't bound, and would last only while they can't move."], "host_crystal": {"space_group": "Fm-3m", "a_b_c_Å": {"HSE06": [4.202, 4.202, 4.202], "DD-r²SCAN": [4.166, 4.166, 4.166], "r²SCAN": [4.204, 4.204, 4.204]}, "volume_per_atom_Å3": {"HSE06": 9.27, "DD-r²SCAN": 9.04, "r²SCAN": 9.29}, "bulk_modulus_GPa": {"HSE06": 167, "DD-r²SCAN": 181, "r²SCAN": 167}, "elastic_constants_in_HSE06_GPa": {"C11": 306, "C12": 97, "C44": 155}, "band_gap_eV": {"HSE06": 6.55, "DD-r²SCAN": 8.94, "r²SCAN": 5.69}, "gap_under_pressure_meV_per_GPa": {"HSE06": 64.5, "DD-r²SCAN": 64.7, "r²SCAN": 61.2, "G₀W₀": 73.0}, "dipole_to_add_per_unit_charge_for_the_conduction_band_in_HSE06_eV": [10.8, 10.8, 10.8, 0.0, 0.0, 0.0]}, "states": [{"charge": 2, "net_spin_μB": 0, "structure_in_HSE06": {"point_group_within_0.1_Å": "4mm", "in_words": "One Al has 5 O at 1.84 to 1.92 Å, and lies 0.19 Å from a site of Mg, which in the perfect crystal has 6 neighbours at a mean 2.10 Å. One F has 5 Mg at 2.19 to 2.22 Å and 1 Al at 2.30 Å, and lies on a site of O, which in the perfect crystal has 6 neighbours at a mean 2.10 Å.", "nearest_atoms_Å": ["Al -1.15 0.00 0.00", "F 1.15 0.00 0.00", "O -2.99 0.00 0.00", "O -0.94 1.91 0.00", "O -0.94 0.00 -1.91", "O -0.94 0.00 1.91", "O -0.94 -1.91 0.00", "Mg 1.16 2.19 0.00", "Mg 1.16 0.00 2.19", "Mg 1.16 0.00 -2.19", "Mg 1.16 -2.19 0.00", "Mg 3.37 0.00 0.00"]}, "Bader_charges_and_volumes_in_HSE06": "Al +2.57 e and 3.3 Å³; F -0.96 e and 12.0 Å³; the perfect host's Mg +1.74 e and 4.5 Å³; the perfect host's O -1.74 e and 14.1 Å³", "elastic_dipole_eV": {"HSE06": [2.4, 0.5, 0.5, 0.0, 0.0, 0.0], "DD-r²SCAN": [2.2, 0.1, 0.1, 0.0, 0.0, 0.0], "r²SCAN": [2.7, 0.8, 0.8, 0.0, 0.0, 0.0]}, "relaxation_volume_Å3": {"HSE06": 1.1, "DD-r²SCAN": 0.7, "r²SCAN": 1.4}, "relaxation_volume_with_the_Fermi_level_at_the_conduction_band_Å3": {"HSE06": 21.8, "DD-r²SCAN": 21.4, "r²SCAN": 21.0}, "slopes_of_the_formation_energy": {"meV_per_%_of_biaxial_strain": {"(0 0 1), (0 1 0)": {"HSE06": -26, "DD-r²SCAN": -22, "r²SCAN": -30}, "(1 0 0)": {"HSE06": 4, "DD-r²SCAN": 11, "r²SCAN": 1}}, "meV_per_%_of_strain_under_uniaxial_stress": {"[1 1 0], [1 -1 0], [1 0 -1], [1 0 1]": {"HSE06": -12, "DD-r²SCAN": -10, "r²SCAN": -14}, "[0 1 1], [0 1 -1]": {"HSE06": 2, "DD-r²SCAN": 5, "r²SCAN": 1}}}}, {"charge": 0, "net_spin_μB": 0, "structure_in_HSE06": {"point_group_within_0.1_Å": "m", "in_words": "One Al has 1 O at 1.92 Å and 4 O at 2.12 to 2.23 Å, and lies on a site of Mg, which in the perfect crystal has 6 neighbours at a mean 2.10 Å. One F has 1 Mg at 1.81 Å and 2 Mg at 2.04 to 2.06 Å, and lies 0.62 Å from a site of O, which in the perfect crystal has 6 neighbours at a mean 2.10 Å.", "nearest_atoms_Å": ["Al -1.36 0.10 -0.13", "F 1.36 -0.10 0.13", "Mg 3.16 0.05 -0.05", "O -3.28 0.06 -0.07", "Mg 0.77 0.04 2.07", "Mg 0.77 -2.06 -0.05", "O -1.44 0.05 -2.24", "O -1.43 2.23 -0.06", "O -1.38 -2.10 -0.06", "O -1.37 0.05 2.10"]}, "Bader_charges_and_volumes_in_HSE06": "Al +1.35 e and 10.1 Å³; F -1.03 e and 11.0 Å³", "elastic_dipole_eV": {"HSE06": [16.3, 7.8, 7.8, -0.4, 2.1, -2.1], "DD-r²SCAN": [17.5, 7.5, 7.5, -0.7, 2.9, -2.9], "r²SCAN": [16.7, 7.5, 7.5, -0.3, 2.0, -2.0]}, "relaxation_volume_Å3": {"HSE06": 10.2, "DD-r²SCAN": 9.6, "r²SCAN": 10.1}, "slopes_of_the_formation_energy": {"meV_per_%_of_biaxial_strain": {"(0 0 1), (0 1 0)": {"HSE06": -191, "DD-r²SCAN": -205, "r²SCAN": -195}, "(1 0 0)": {"HSE06": -52, "DD-r²SCAN": -46, "r²SCAN": -47}}, "meV_per_%_of_strain_under_uniaxial_stress": {"[1 1 0], [1 0 -1]": {"HSE06": -69, "DD-r²SCAN": -65, "r²SCAN": -72}, "[1 -1 0], [1 0 1]": {"HSE06": -113, "DD-r²SCAN": -127, "r²SCAN": -114}, "[0 1 1]": {"HSE06": -21, "DD-r²SCAN": -14, "r²SCAN": -19}, "[0 1 -1]": {"HSE06": -29, "DD-r²SCAN": -29, "r²SCAN": -26}}}}], "levels": [{"transition": "(+2/0)", "above_the_valence_band_eV": {"HSE06": 5.92, "DD-r²SCAN": 7.34, "r²SCAN": 5.2}, "growth_of_its_distance_from_the_valence_band_meV_per_GPa": {"HSE06": 28, "DD-r²SCAN": 28, "r²SCAN": 27}, "growth_of_its_distance_from_the_conduction_band_meV_per_GPa": {"HSE06": 36, "DD-r²SCAN": 37, "r²SCAN": 34}}], "agreement_of_the_methods": "Each of the defect's volumes and slopes has 3 methods. Of the 14 that aren't close to zero, they agree on every sign, and their range is a median 11% of the largest size. They agree on the order of the charges' volumes.", "series_in_HSE06": {"hydrostatic_pressure": {"volume_change_%": [-1.5, 0.0, 1.5], "pressure_GPa": [2.59, 0.0, -2.42], "band_gap_eV": [6.718, 6.554, 6.395], "charge_+2": {"change_in_formation_energy_meV": [17, 0, -18], "the_same_at_the_conduction_band_meV": [344, 0, -337], "mean_distance_from_Al_to_its_5_nearest_O_Å": [1.901, 1.906, 1.91], "mean_distance_from_F_to_its_5_nearest_Mg_Å": [2.186, 2.196, 2.206]}, "charge_0": {"change_in_formation_energy_meV": [160, 0, -160], "mean_distance_from_Al_to_its_3_nearest_O_Å": [2.057, 2.056, 2.031], "mean_distance_from_F_to_its_1_nearest_Mg_Å": [1.801, 1.811, 1.821]}, "(+2/0)_above_the_valence_band_eV": [5.99, 5.918, 5.848]}, "biaxial_strain_on_(0 0 1)_unless_another_is_named": {"strain_%": [-2.0, -1.0, 0.0, 1.0, 2.0], "stress_GPa": [-7.76, -3.63, 0.0, 3.2, 6.02], "volume_change_per_unit_strain": 1.36, "band_gap_eV": [6.792, 6.671, 6.554, 6.392, 6.232], "rise_of_the_valence_top_beyond_its_mean_slope_meV": [51, 29, 0, 15, 28], "charge_+2": {"plane": ["(1 0 0)", "(1 0 0)", null, "(0 0 1)", "(0 0 1)"], "change_in_formation_energy_meV": [74, 48, 0, -2, -18], "the_same_at_the_conduction_band_meV": [549, 282, 0, -327, -663], "mean_distance_from_Al_to_its_5_nearest_O_Å": [1.891, 1.899, 1.906, 1.908, 1.91], "mean_distance_from_F_to_its_5_nearest_Mg_Å": [2.161, 2.179, 2.196, 2.201, 2.205]}, "charge_0": {"plane": ["(1 0 0)", "(1 0 0)", null, "(0 0 1)", "(0 0 1)"], "change_in_formation_energy_meV": [23, 28, 0, -205, -421], "mean_distance_from_Al_to_its_3_nearest_O_Å": [2.052, 2.071, 2.056, 2.049, 2.034], "mean_distance_from_F_to_its_1_nearest_Mg_Å": [1.801, 1.803, 1.811, 1.823, 1.838]}, "(+2/0)_above_the_valence_band_eV": [5.893, 5.908, 5.918, 5.817, 5.717]}, "uniaxial_stress_along_[1 1 0]_unless_another_is_named": {"strain_%": [-1.0, 0.0, 1.0], "stress_GPa": [-3.36, 0.0, 3.15], "volume_change_per_unit_strain": 0.65, "band_gap_eV": [6.59, 6.554, 6.438], "rise_of_the_valence_top_beyond_its_mean_slope_meV": [33, 0, 45], "charge_+2": {"direction": ["[0 1 1]", null, "[1 1 0]"], "change_in_formation_energy_meV": [62, 0, 77], "the_same_at_the_conduction_band_meV": [133, 0, -156], "mean_distance_from_Al_to_its_5_nearest_O_Å": [1.903, 1.906, 1.907], "mean_distance_from_F_to_its_5_nearest_Mg_Å": [2.188, 2.196, 2.199]}, "charge_0": {"direction": ["[0 1 1]", null, "[1 -1 0]"], "change_in_formation_energy_meV": [16, 0, -130], "mean_distance_from_Al_to_its_3_nearest_O_Å": [2.043, 2.056, 2.049], "mean_distance_from_F_to_its_1_nearest_Mg_Å": [1.809, 1.811, 1.819]}, "(+2/0)_above_the_valence_band_eV": [5.895, 5.918, 5.815]}}, "run_times": ["HSE06 relaxation and search for lower states of the perfect supercell, in the DFT code (160 atoms): 27 s on one H100.", "HSE06 relaxation and search for lower states, in the DFT code, 2 runs (160 atoms): 26 to 27 s each on one H100.", "HSE06 relaxations and searches for lower states under strain of the perfect supercell, in the DFT code, 2 runs (160 atoms): 40 to 42 s each on one H100.", "HSE06 relaxations and searches for lower states under strain of the perfect supercell, in the DFT code, 4 runs (160 atoms): 38 to 85 s each on one H200.", "HSE06 relaxations and searches for lower states under strain, in the DFT code, 2 runs (160 atoms): 156 to 218 s each on one H100.", "DD-r²SCAN relaxation and search for lower states of the perfect supercell, in the DFT code (160 atoms): 33 s on one H200.", "DD-r²SCAN relaxation and search for lower states, in the DFT code, 2 runs (160 atoms): 36 to 42 s each on one H100.", "r²SCAN relaxation and search for lower states of the perfect supercell, in the DFT code (160 atoms): 104 s on 8 vCPUs (AMD EPYC).", "r²SCAN relaxation and search for lower states, in the DFT code, 2 runs (160 atoms): 152 to 279 s each on 8 vCPUs (AMD EPYC 9755)."]}